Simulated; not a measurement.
{"formula": "Mn3Bi2Se2", "space_group": "C2/m", "property": "magnetic ground state among collinear orders", "method": {"name": "r²SCAN", "program": "dft", "known_error": "On metals of V to Ni other than oxides and halides in our tests, it told rightly whether a magnet has a net moment or is an antiferromagnet in 82 of 96, made strong magnets' net moments 14% too large on average, and gave moments to 13 of 22 that have no magnetic order. Its competing phases and elements may have used any of our builds. Put on one zero, their energies agreed within 0.13 meV per atom in nine of ten, but about one magnetic run in fifty ended in another state."}, "notes": ["The moments are spins alone, and a site's is that within a sphere whose radius is about 0.4 of its atom's shortest bond.", "A label such as Mn1 counts that element's sites, in the structure's order.", "The values with spin–orbit coupling rest on a further run, with no atom moved and the spins started along c. All the others leave it out.", "The polarisation is averaged over about 0.1 eV.", "Moments that are too large can reverse the polarisation's sign, as they do in iron.", "In our tests r²SCAN made most magnetic metals' net moments too large, a few by over half. A weak moment can be several times too large, and even a large one may not be real.", "r²SCAN's large moments on Mn made several metals' volumes over 5% too large in our tests."], "caution": "Some of these results are doubtful; see the notes after them.", "structure": {"cell": {"a": 12.278, "b": 8.536, "c": 8.664, "beta": 133.63}, "sites": [["Mn", "4e", 0.25, 0.25, 0], ["Mn", "4g", 0, 0.2294, 0], ["Mn", "4i", 0.4848, 0, 0.7151], ["Bi", "4i", 0.2511, 0, 0.2449], ["Bi", "4i", 0.2841, 0, 0.7958], ["Se", "8j", 0.023, 0.2127, 0.3054]], "relaxed_in": "r²SCAN", "starting_structure": "a guess, made by putting other elements into another crystal's structure, and relaxing or resizing it with learned potentials"}, "values": {"magnetic_order": "ferromagnetic", "kind_of_order_is_decided_in_this_method": true, "net_moment_μB_per_formula_unit": 11.05, "magnetisation_T": 0.78, "site_moments_μB": {"Mn1": 3.82, "Mn2": 3.81, "Mn3": 3.83, "Bi1": -0.28, "Bi2": -0.26, "Se": -0.11}, "spin_polarisation_at_fermi_level_percent": 75, "with_spin_orbit": {"sizes_of_spin_moments_μB": {"Mn": 3.83, "Bi": 0.23}, "net_spin_moment_μB_per_formula_unit": 11.26}, "without_it_on_the_same_k_points": {"sizes_of_spin_moments_μB": {"Mn": 3.81, "Bi": 0.27}, "net_spin_moment_μB_per_formula_unit": 11.0}, "list_of_orders": [{"order": "parallel spins", "energy_meV_per_magnetic_atom": 0}, {"order": "spins opposed in none of the Mn1–Mn2 pairs at 3.07 Å, none of the Mn1–Mn3 pairs at 3.19 Å and all of the Mn3–Mn3 pairs at 3.99 Å", "energy_meV_per_magnetic_atom": 60}, {"order": "spins opposed in half of the Mn1–Mn2 pairs at 3.07 Å, half of the Mn1–Mn3 pairs at 3.19 Å and all of the Mn3–Mn3 pairs at 3.99 Å", "energy_meV_per_magnetic_atom": 96}, {"order": "spins opposed in all of the Mn1–Mn2 pairs at 3.07 Å, half of the Mn1–Mn3 pairs at 3.19 Å and all of the Mn3–Mn3 pairs at 3.99 Å", "energy_meV_per_magnetic_atom": 107}]}, "ground_state": {"method": "r²SCAN", "program": "dft", "energy_above_hull_meV_per_atom": 176}, "notes_on_the_results": {"notes": ["By their coarse meshes of k-points, the list's energies can be several meV off.", "This is the lowest state found from 13 collinear starts. The list's distances and energies, per Mn, are from rougher runs with fewer k-points, on the structure relaxed from parallel spins. With the two compared states relaxed and with the full k-points, the best other state lies 57 meV per Mn higher. The list leaves out further states, from +103 up.", "Spin–orbit coupling takes the ground state's density of states at the Fermi level from 0.30 to 0.36 per eV per atom."]}}